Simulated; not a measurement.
{"property": "nucleation of a metal on a surface: a small cluster, flat against heaped", "metal": "Al", "atoms": 5, "substrate": "bare cubic TaN(100), distorted", "series": ["Al clusters on bare cubic TaN(100), distorted, by the number of atoms", "Clusters of 5 atoms on bare cubic TaN(100), distorted, by the metal", "Clusters of 5 Al atoms, by the substrate"], "slab": "The slab was cut from the bulk crystal, with 3 atomic layers. The lowest is held at the bulk's places. Its cell has 96 atoms. Real cubic TaN has vacancies. This perfect, thin slab distorts, which in r²SCAN+rVV10 lifts one top N in four and lowers the energy by about 0.17 eV for each top Ta. That pattern is this cell's, not a measured one, and another functional or an adsorbate can change it. ", "method": "Plane-wave PAW DFT, with a dipole correction, a 3×3 k-mesh and 0.15 eV of Gaussian smearing, from which the energies are extrapolated to none. PBEsol (cutoff 510 eV) chose the structures. r²SCAN+rVV10 (510 eV) and RPBE (510 eV) relaxed those again wherever they give a value, with no wider search. All are on r²SCAN+rVV10's lattice. In the DFT code each final energy had a search for lower electronic states with collinear spins, which doesn't try every magnetic order. There is no spin–orbit, zero-point or thermal term, and no vibrations were calculated. The free atom is in each method's lowest state, which needn't be the real atom's.", "search": "The learned potentials PET-MAD-S v1.6.0 and PET-OMat-S v1.0.0 (with D3) and a third one relaxed 470 random, grown and altered starts, and any that split or came within 4.3 Å of its periodic image was dropped. PBEsol at 450 eV on a 2×2 k-mesh shifted off Γ began to relax 22 of their low structures, and went on with 6, of which 3 had the full settings. A potential also chose some of the relaxations' steps, but every structure here ends on DFT's own forces (at most 0.06 eV/Å, or 0.08 in the other relaxed methods).", "definitions": "A cluster is heaped if an atom sits on top of others, or stands over 1.2 Å above one and clearly further from the slab, so an upright one counts. Any other is called flat, and can be tilted, puckered or even three-dimensional. Either may be a saddle. One under which a bond of the slab has parted counts apart, as reacted. Reactions, alloying and defects weren't searched for. But for their difference, the energies are of the lower of flat and heaped, and a positive binding is a gain.", "known_errors": "This method missed our own marks against measurements. In r²SCAN+rVV10, dimers' binding on metals had a median error of 47% (0.09 eV; always guessing the measured median gives 34%), too strong in 6 of 14, with the right sign in 10 of 11 changes over 0.1 eV. Lone atoms' binding, nearly all on metals, had a median error of 26% (0.53 eV; always guessing the measured median gives 15%), too strong in 21 of 26, with the right sign in 48 of 62 changes over 0.1 eV. Whether the flat cluster of six is the lower gave the observed wetting in 50 of 59 pairs, and wrongly said 'wets' in 9 and 'does not wet' in 0, while guessing that metals alone are wetted gets 50. No nitride, silica or passivated face was among these. A search of twice the effort from another seed, on 25 random pairs of this sort, ended over 0.1 eV lower for 8 of 129 structures and as much higher for 1 (by at most 1.2 eV, or 11% of that one's binding against free atoms). It found 6 forms that the first hadn't, and missed 3. With a denser mesh (and a metal one layer thicker) or a wider sheet, the binding per atom of 12 clusters of four against free atoms moved by at most 0.09 eV (2%). Heaped less flat moved by at most 0.11 eV (10% of its mean size), but for one case whose new search missed the lowest heap, by 2.0 eV.", "doubts": ["Some of these results are doubtful; see the notes after them."], "energies_eV": {"heaped less flat, for the whole cluster (positive if flat is lower)": {"PBEsol": 0.14, "r²SCAN+rVV10": 0.3, "RPBE": -0.09}, "binding per atom, against lone adatoms": {"PBEsol": 0.25, "r²SCAN+rVV10": 0.19, "RPBE": 0.19}, "binding of the last atom, against a lone adatom": {"PBEsol": 0.26, "r²SCAN+rVV10": 0.17, "RPBE": 0.24}, "energy per atom over the bulk metal": {"PBEsol": 0.19, "r²SCAN+rVV10": 0.16, "RPBE": 0.34}, "binding per atom, against free atoms": {"PBEsol": 3.62, "r²SCAN+rVV10": 3.57, "RPBE": 2.82}, "binding against two clusters, of 3 and 2 atoms": {"PBEsol": 0.07, "r²SCAN+rVV10": 0.28, "RPBE": 0.2}}, "agreement_on_the_sign": {"heaped less flat, for the whole cluster (positive if flat is lower)": "the methods disagree", "binding per atom, against lone adatoms": "all 3 methods agree"}, "structures_in_PBEsol": {"surface_cell_ang": [[12.41, 0.0], [0.0, 12.41]], "flat": {"shape": "planar", "raised_atoms": 0, "distances_between_neighbours_ang": [2.88, 2.88, 2.91, 2.91], "each_atom's_nearest_in_the_slab_ang": ["N 1.98", "N 1.97", "N 1.98", "N 1.97", "N 1.98"], "heights_over_the_clean_slab's_highest_atom_but_H_ang": [1.6, 1.6, 1.62, 1.61, 1.58], "largest_move_of_a_slab_atom_but_H_ang": 0.4, "bader_charge_e": 2.45, "atoms'_Hirshfeld_moments_muB": [0.0, 0.0, 0.0, 0.0, 0.0], "moment_of_the_cell_muB": 0.0, "work_function_eV": 4.0, "binding_within_the_cluster_lifted_off_and_frozen_eV": 6.73, "binding_of_that_frozen_cluster_to_the_slab_eV": 11.34, "distance_to_its_periodic_image_ang": 7.1, "atoms_from_its_middle_ang": ["Al 3.65 2.55 0.00", "Al 0.78 2.41 0.00", "Al 0.49 -0.49 0.02", "Al -2.38 -0.78 0.01", "Al -2.54 -3.69 -0.02"], "nearest_slab_atoms_ang": ["N -2.45 -0.67 -1.96", "N 0.70 2.47 -1.97", "N 3.67 2.56 -1.98", "N 0.53 -0.55 -1.96", "N -2.56 -3.70 -2.00", "Ta -0.81 -2.32 -1.91", "Ta 2.28 0.81 -1.91", "Ta -1.08 1.12 -1.90", "Ta -0.85 -5.20 -1.94", "Ta -4.19 -2.10 -1.96", "Ta -4.14 -5.32 -1.95", "Ta 5.31 4.11 -1.95", "Ta 2.13 4.21 -1.97", "Ta 5.24 0.91 -1.95", "Ta 2.16 -2.12 -1.95", "Ta -0.98 3.99 -1.95", "Ta -4.05 0.94 -1.95"]}, "heaped": {"shape": "three-dimensional", "raised_atoms": 1, "distances_between_neighbours_ang": [2.58, 2.58, 2.65, 2.66, 2.96, 3.03, 3.11], "each_atom's_nearest_in_the_slab_ang": ["N 2.02", "Ta 3.18", "N 1.99", "N 1.98", "N 2.01"], "heights_over_the_clean_slab's_highest_atom_but_H_ang": [1.7, 2.91, 1.66, 1.63, 1.65], "largest_move_of_a_slab_atom_but_H_ang": 0.33, "bader_charge_e": 2.01, "atoms'_Hirshfeld_moments_muB": [0.0, 0.0, 0.0, 0.0, 0.0], "moment_of_the_cell_muB": 0.0, "work_function_eV": 4.06, "binding_within_the_cluster_lifted_off_and_frozen_eV": 9.04, "binding_of_that_frozen_cluster_to_the_slab_eV": 8.9, "distance_to_its_periodic_image_ang": 8.6, "atoms_from_its_middle_ang": ["Al -1.91 1.41 -0.21", "Al 0.02 0.20 1.00", "Al -1.56 -1.53 -0.25", "Al 1.55 -1.55 -0.28", "Al 1.89 1.46 -0.26"], "nearest_slab_atoms_ang": ["N 1.50 -1.55 -2.26", "N -1.48 -1.53 -2.24", "N 1.64 1.55 -2.25", "N -1.66 1.52 -2.22", "Ta -3.24 -0.12 -2.27", "Ta 3.27 -0.11 -2.27", "Ta 3.16 3.18 -2.27", "Ta -3.07 3.16 -2.27", "Ta -0.02 0.15 -2.17", "Ta -3.08 -3.11 -2.26", "Ta 3.17 -3.09 -2.26", "Ta -0.05 -3.28 -2.27", "Ta -0.05 3.08 -2.28", "N 4.69 1.52 -2.07", "N -4.70 1.54 -2.13"]}}, "lone_adatom": {"binding_against_the_free_atom_eV": {"PBEsol": 3.36, "r²SCAN+rVV10": 3.38, "RPBE": 2.62}, "in_PBEsol": {"each_atom's_nearest_in_the_slab_ang": ["N 1.96"], "heights_over_the_clean_slab's_highest_atom_but_H_ang": [1.54], "largest_move_of_a_slab_atom_but_H_ang": 0.42, "bader_charge_e": 0.46, "atoms'_Hirshfeld_moments_muB": [0.0], "moment_of_the_cell_muB": 0.0, "work_function_eV": 3.67}}, "free_atom's_unpaired_electrons": {"PBEsol": 1.0, "r²SCAN+rVV10": 1.0, "RPBE": 1.0}, "bulk_metal_cohesive_energy_eV": {"PBEsol": 3.81, "r²SCAN+rVV10": 3.74, "RPBE": 3.16}, "clean_slab_in_PBEsol": {"work_function_eV": 3.39}, "other_runs": "Those of the lone adatom, the clean slab and the other references are in this pair's record of two atoms, and each smaller cluster's in its own.", "notes_on_the_results": {"doubts": ["With 4 and 5 Al a learned potential gave a lower structure that came too near its periodic image, such as an endless chain, so a larger cell may hold a lower and longer shape.", "The program questioned the state or energy of the flat cluster of 4 in r²SCAN+rVV10 (unconfirmed_state).", "The clean slab is magnetic in r²SCAN+rVV10, which may be an artefact, and the energies there include whatever of that magnetism the metal quenches."]}, "run_times": ["relaxations with a learned potential, and not DFT, 5 runs (101 atoms): 2 to 29 s each on one shared H100.", "search for a cluster's structures on the learned potential PET-MAD-S v1.6.0 (101 atoms): 394 s on 8 vCPUs (Intel Xeon).", "search for a cluster's structures on the learned potential PET-OMat-S v1.0.0 (101 atoms): 365 s on 8 vCPUs (Intel Xeon).", "PBEsol points of a first look at a cluster, in the DFT code, 9 runs (101 atoms): 85 to 313 s each on 8 vCPUs (AMD EPYC, Intel Xeon).", "PBEsol points of a first look at a cluster (first steps chosen on PET-MAD-S v1.6.0, corrected to them), in the DFT code, 8 runs (101 atoms): 132 to 398 s each on 8 vCPUs (AMD EPYC, Intel Xeon).", "PBEsol points of a first look at a cluster (first steps chosen on PET-OMat-S v1.0.0, corrected to them), in the DFT code, 5 runs (101 atoms): 122 to 223 s each on 8 vCPUs (AMD EPYC, Intel Xeon).", "PBEsol points that relax a cluster (first steps chosen on PET-MAD-S v1.6.0, corrected to them), in the DFT code, 3 runs (101 atoms): 384 to 579 s each on 8 vCPUs (Intel Xeon).", "PBEsol points that relax a cluster, in the DFT code, 3 runs (101 atoms): 266 to 344 s each on 8 vCPUs (Intel Xeon).", "PBEsol points that relax a cluster, with the search for lower states, in the DFT code, 2 runs (101 atoms): 896 to 1,913 s each on 32 vCPUs (Intel Xeon).", "PBEsol points that relax a cluster, with the search for lower states (first steps chosen on PET-MAD-S v1.6.0, corrected to them), in the DFT code (101 atoms): 710 s on 32 vCPUs (AMD EPYC).", "r²SCAN+rVV10 points that relax a cluster, with the search for lower states, in the DFT code (101 atoms): 3,674 s on 32 vCPUs (AMD EPYC).", "RPBE points that relax a cluster, with the search for lower states, in the DFT code, 2 runs (101 atoms): 2,760 to 3,995 s each on 32 vCPUs (AMD EPYC 9755, Intel Xeon).", "PBEsol single points of a cluster lifted off its slab, with the search for lower states, in the DFT code, 2 runs (5 atoms): 50 to 51 s each on 8 vCPUs (AMD EPYC).", "r²SCAN+rVV10 points that relax a cluster, with the search for lower states (first steps chosen on PET-MAD-S v1.6.0, corrected to them), in the DFT code (101 atoms): 7,463 s on 32 vCPUs (Intel Xeon).", "RPBE points that relax a cluster, with the search for lower states (first steps chosen on PET-MAD-S v1.6.0, corrected to them), in the DFT code (101 atoms): 2,575 s on 32 vCPUs (AMD EPYC)."]}